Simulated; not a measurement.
{"formula": "Fr2Pb3I8", "space_group": "C2/m", "property": "orbital make-up of the electronic states", "method": {"name": "r²SCAN+rVV10, with Löwdin's projections of the states", "program": "our DFT code", "known_error": "In our tests on 61 crystals, our DFT code and VASP agreed within 0.05 eV on a centre and 1 point on a share nine times in ten, but another choice of orbitals often changes a share by 10 to 60% of itself, and typically moves a centre by 0.1 eV, or by 0.3 for an early metal's d and 0.7 for a metal's p."}, "notes": ["Our DFT code projects the states on free atoms' orbitals, made orthogonal by Löwdin's method, and our own script averages over energy, so counts and shares are approximate.", "A shell's centre is the mean energy of the middle 80% of its filled states, over all its element's atoms, and its marks are the means around their 10% and 90% points. Its count includes its share of the bonds, so a formally empty shell has one too.", "Energies are from the valence-band top, and states are counted down to −17 eV. A shell may have gaps between its marks, so its centre is a mean and needn't be a level. Weight in a distant band can pull a mark far out, and the centre too.", "The shares of the highest filled and the lowest empty state are means over any states that are degenerate with them. Those within 0.3 eV can differ, since a flatter band nearby can outweigh that state.", "The rest of the states lies in shells that aren't named, such as most elements' outer s, or in no orbital, as between the atoms. Most metals' empty p shells aren't projected on, so their neighbours' counts and shares take in part of that weight.", "These states are calculated without spin–orbit coupling, which would split I 5p and Pb 6p.", "The remaining notes are on the crystal's structure and ground state.", "Nearly all the compounds of Fr from which the hull is built are copies of like elements' compounds, so a missing competing phase is likelier than usual.", "Without spin–orbit coupling, the gap in r²SCAN+rVV10 of a halide of Tl or Pb is typically about 10% too narrow.", "With spin–orbit coupling a gap in r²SCAN+rVV10 is usually too narrow, so it needn't be nearer the real one than the gap without."], "structure": {"cell": {"a": 18.739, "b": 9.204, "c": 8.211, "beta": 106.46}, "sites": [["Fr", "4i", 0.2555, 0, 0.8246], ["Pb", "2a", 0, 0, 0], ["Pb", "4h", 0, 0.2563, 0.5], ["I", "4i", 0.1053, 0, 0.3895], ["I", "4i", 0.3898, 0, 0.5501], ["I", "8j", 0.0981, 0.2479, 0.892]], "relaxed_in": "r²SCAN+rVV10", "starting_structure": "a guess, made by putting other elements into another crystal's structure, with its cell estimated from like compounds, by learned potentials and a fit to DFT's volumes"}, "values": {"filled_shells": {"Pb 6s": {"electrons_per_atom": 2.0, "centre_eV": -6.61, "lower_mark_eV": -8.3, "upper_mark_eV": -1.2}, "Pb 6p": {"electrons_per_atom": 1.6, "centre_eV": null, "lower_mark_eV": null, "upper_mark_eV": -1.4}, "I 5p": {"electrons_per_atom": 5.4, "centre_eV": -1.11, "lower_mark_eV": -2.4, "upper_mark_eV": -0.3}}, "shares_within_0.3_eV_of_the_valence_band_top_percent": {"I 5p": 86, "Pb 6s": 13, "the rest": 1}, "shares_within_0.3_eV_of_the_conduction_band_bottom_percent": {"Pb 6p": 71, "I 5p": 11, "the rest": 17}, "shares_of_the_highest_filled_state_percent": {"I 5p": 85, "Pb 6s": 14, "the rest": 1}, "shares_of_the_lowest_empty_state_percent": {"Pb 6p": 70, "I 5p": 8, "the rest": 22}}, "ground_state": {"method": "r²SCAN+rVV10", "program": "our DFT code", "energy_above_hull_meV_per_atom": 59, "magnetic_order": "none"}, "notes_on_the_results": {"notes": ["Part of Pb 6p lies far down, among the s bands, which pull its lower mark down to −11.0 eV, and can pull its centre too, which comes out at −2.90 eV, so neither is given as a value."]}, "run_times": {"this_property": ["Our DFT code, r²SCAN+rVV10 single point with density of states (13 atoms, 36 k-points, 7×7×7 k-mesh for the density of states): 1.9 min on 16 vCPUs (Intel Xeon)."]}}